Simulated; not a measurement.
{"material": "amorphous Si₈₆Sr₁₄ oxide", "family": "silicate, aluminate and oxynitride glasses", "design": {"Al": 0, "Mg": 0, "Sr": 14, "La": 0, "Y": 0, "Sc": 0, "Ta": 0, "Ti": 0, "nitrogen": 0}, "nominal_atomic_percent": {"Si": 30.07, "Sr": 4.89, "O": 65.03}, "method": "One small cell of this glass, which a learned potential quenched from the melt. r²SCAN in the DFT code relaxed the atoms without spin, in a cell whose volume the potential had set, and HSE06 was run on the result. A gap lies between a cell's highest filled and lowest empty levels at Γ, so tail and defect states count. The formation energy is from the elements' crystals and O₂ and N₂ molecules, with no correction. The quench is many orders of magnitude faster than any real melt's, and the glass has no hydrogen or pores, so a deposited film may be denser or lighter. This composition may crystallise or unmix when it is really melted.", "check_against_measurements": "None of these values has been checked against measurements.", "atoms_in_the_cell": {"O": 52, "Si": 24, "Sr": 4}, "shows_crystalline_order": false, "formation_energy_ev_per_atom": -2.94, "r2scan_gap_ev": 4.657, "hse06_gap_ev": 5.734, "relaxation": {"converged": true, "steps": 7, "energy_change_ev": -0.159, "largest_force_left_ev_per_angstrom": 0.042}, "structure_from_the_learned_potential": {"cubic_cell_side_angstrom": 10.666, "positions_angstrom": {"O": [[0.814, 7.453, 5.9], [8.824, 6.228, 2.771], [6.86, 2.332, 2.244], [7.396, 7.919, 3.51], [2.576, 1.831, 9.541], [8.091, 7.896, 0.842], [8.544, 3.593, 9.247], [0.384, 4.824, 5.811], [3.682, 7.168, 5.003], [4.316, 2.763, 0.852], [9.417, 1.241, 2.134], [8.623, 2.974, 3.99], [3.559, 7.119, 7.784], [4.748, 2.918, 6.666], [4.813, 2.601, 3.995], [0.635, 0.003, 9.833], [1.892, 8.16, 3.46], [6.18, 6.299, 1.536], [1.964, 1.261, 1.081], [1.308, 9.976, 5.169], [3.765, 4.626, 8.502], [0.055, 8.015, 9.618], [5.123, 5.545, 6.372], [0.146, 2.714, 10.331], [6.882, 1.162, 4.626], [4.255, 0.18, 0.159], [4.174, 6.494, 10.393], [3.208, 10.116, 7.199], [2.823, 3.897, 5.316], [4.791, 8.591, 1.357], [9.005, 6.601, 5.512], [7.884, 2.854, 6.561], [1.773, 5.651, 3.785], [1.749, 6.063, 9.34], [8.914, 9.848, 10.012], [10.102, 6.23, 7.842], [0.993, 1.081, 6.938], [3.711, 6.509, 2.365], [8.783, 3.657, 1.192], [5.222, 0.271, 2.673], [5.694, 8.114, 6.617], [10.121, 5.36, 10.3], [10.102, 9.746, 7.634], [6.719, 1.67, 8.765], [3.018, 1.27, 5.28], [6.81, 8.445, 9.231], [6.736, 10.154, 0.642], [9.338, 0.851, 5.607], [10.012, 8.475, 4.014], [0.834, 3.155, 3.719], [9.367, 1.52, 8.136], [6.351, 4.491, 8.347]], "Si": [[0.19, 6.427, 9.31], [8.183, 1.98, 5.211], [4.499, 7.089, 6.407], [1.404, 4.301, 4.601], [3.318, 6.098, 9.028], [5.252, 10.145, 1.248], [5.026, 4.321, 7.476], [8.532, 2.507, 2.388], [7.547, 7.048, 2.083], [2.836, 6.835, 3.669], [3.852, 2.67, 5.314], [3.435, 1.615, 0.29], [9.628, 3.811, 10.454], [10.116, 0.625, 7.048], [8.853, 7.322, 4.031], [1.155, 1.456, 10.285], [10.288, 9.543, 9.265], [4.694, 6.986, 1.2], [7.99, 2.42, 8.177], [2.224, 0.213, 6.271], [5.913, 1.588, 3.362], [7.604, 9.055, 10.466], [0.854, 8.506, 4.66], [10.463, 6.238, 6.251]], "Sr": [[0.769, 0.972, 3.239], [6.28, 3.634, 0.004], [7.348, 6.652, 7.661], [5.365, 10.228, 8.106]]}}, "structure_relaxed_by_dft": {"cubic_cell_side_angstrom": 10.666, "positions_angstrom": {"O": [[0.838, 7.44, 5.903], [8.836, 6.295, 2.763], [6.87, 2.317, 2.252], [7.411, 7.972, 3.56], [2.575, 1.796, 9.522], [8.088, 7.996, 0.895], [8.569, 3.535, 9.222], [0.391, 4.806, 5.775], [3.654, 7.13, 5.033], [4.262, 2.772, 0.83], [9.394, 1.205, 2.085], [8.658, 2.955, 3.961], [3.59, 7.146, 7.817], [4.756, 2.961, 6.684], [4.812, 2.582, 4.017], [0.63, 10.64, 9.776], [1.901, 8.173, 3.496], [6.194, 6.366, 1.573], [1.925, 1.233, 1.056], [1.302, 9.998, 5.187], [3.781, 4.656, 8.537], [10.646, 7.99, 9.594], [5.165, 5.596, 6.434], [0.151, 2.683, 10.311], [6.9, 1.169, 4.636], [4.243, 0.19, 0.179], [4.183, 6.54, 10.419], [3.132, 10.071, 7.25], [2.843, 3.919, 5.298], [4.831, 8.624, 1.369], [9.031, 6.606, 5.502], [7.901, 2.819, 6.557], [1.751, 5.642, 3.755], [1.759, 6.096, 9.372], [8.886, 9.876, 9.954], [10.137, 6.194, 7.821], [0.98, 1.097, 6.944], [3.719, 6.543, 2.383], [8.785, 3.63, 1.162], [5.226, 0.288, 2.682], [5.675, 8.155, 6.583], [10.119, 5.335, 10.273], [10.106, 9.713, 7.589], [6.714, 1.654, 8.754], [3.051, 1.275, 5.356], [6.777, 8.439, 9.275], [6.731, 10.236, 0.616], [9.362, 0.852, 5.572], [10.033, 8.504, 4.042], [0.85, 3.109, 3.725], [9.327, 1.421, 8.131], [6.352, 4.488, 8.379]], "Si": [[0.193, 6.409, 9.298], [8.213, 1.988, 5.191], [4.494, 7.112, 6.421], [1.418, 4.274, 4.574], [3.34, 6.128, 9.052], [5.259, 10.18, 1.254], [5.031, 4.353, 7.504], [8.542, 2.48, 2.367], [7.546, 7.123, 2.115], [2.819, 6.83, 3.683], [3.864, 2.683, 5.341], [3.395, 1.607, 0.29], [9.634, 3.773, 10.425], [10.114, 0.601, 7.011], [8.87, 7.358, 4.041], [1.15, 1.421, 10.245], [10.257, 9.533, 9.223], [4.705, 7.023, 1.22], [7.995, 2.374, 8.161], [2.22, 0.227, 6.306], [5.924, 1.59, 3.383], [7.581, 9.104, 10.473], [0.871, 8.523, 4.697], [10.489, 6.217, 6.233]], "Sr": [[0.738, 0.929, 3.201], [6.277, 3.444, 10.606], [7.305, 6.675, 7.657], [5.326, 10.178, 8.093]]}}, "run_times": ["a learned potential's quench at 7 K/ps in LAMMPS, 4 melts to a run, 4 runs (398 to 400 atoms): 2,591 to 3,903 s each on 4 vCPUs (AMD EPYC, Intel Xeon).", "a learned potential's quench of 6 small cells in LAMMPS (80 atoms): 190 s on 4 vCPUs (AMD EPYC).", "r²SCAN relaxation, 6 runs (80 atoms): 26 to 100 s each on 16 vCPUs (AMD EPYC, Intel Xeon).", "r²SCAN single point, 6 runs (80 atoms): 7 to 19 s each on 16 vCPUs (Intel Xeon).", "HSE06 single point, 6 runs (80 atoms): 23 to 45 s each on 16 vCPUs (Intel Xeon)."]}